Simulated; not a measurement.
{"property": "local vibrational modes of a defect", "host": "cubic BN", "formula": "BN", "defect": "O on a site of N paired with S on a site of N", "symbol": "O_N–S_N", "charge": "0", "space_group_of_the_host": "F-43m", "series": ["Local modes of O on a site of N paired with another defect, in cubic BN", "Local modes of O_N–S_N in cubic BN, by charge", "Local modes of O_N–S_N(0) across hosts"], "method": "Every value is calculated by DFT, and not measured, in the plane-wave PAW program VASP 6.6.1, and is in the meta-GGA r²SCAN unless it's under another method's name. The cell has 96 sites, on the lattice of r²SCAN in our DFT code, with one mean-value k-point, a cutoff of 500 eV and the PAW files B_GW, N_GW_new, O_GW_new and S_GW. Each run began with a rough one in PBEsol. The form and spin that it starts from were the lowest at this charge in HSE06, in a search of many sites, shapes and spins in our DFT code, on an earlier build, in which this charge is stable for some Fermi levels. That leaves out states whose carrier spreads into the host's bands. Such a search misses a lower form in about 4% of cases. r²SCAN relaxed that start, and moved the light atom (O#1) by ±0.02 Å along three axes. The other force constants began as the perfect supercell's in r²SCAN, with guessed springs for new bonds. Those that a local mode needs were then calculated, by further moves along it, until at least 95% of it lay along calculated moves. That analysis is by our own code. To compare methods, the screened hybrid HSE06 and the GGAs PBEsol and RPBE were each set to relax the defect in that cell, and to move one light atom there along its stiffest axis. All keep that one lattice. Each method's own would change its values. There is no dispersion term, spin–orbit coupling, temperature or zero-point expansion of the lattice.", "lab_check": "For modes of heavier atoms, r²SCAN passed a check against 45 measured lines in semiconductors, with none in an oxide. It found no mode for one. Its harmonic values of the rest were 2.0% off on average and 9% at worst, and its changes between defects in one host were 8% off, with the right sign in 269 of the 270 that were over 3%. HSE06 was about 2% off, and PBEsol and RPBE 3 to 4% too low. Over both H and heavier atoms, 45 isotope shifts were 4.6% off. Most of the measured lines were read in abstracts, reviews and tables, and no mode in a gap of the host's bands was among them.", "known_error": "In 95 defects in oxides, nitrides and other crystals with wide gaps, a cell of about twice this size changed local modes by 0.5% on average and 2.6% at most, but for one that relaxed otherwise. A 2×2×2 k-mesh changed those of about 120 defects by 0.2% on average and 3% at most. Harder PAW files at 950 eV changed 115 defects' modes by 0.5% on average and 7% at most. Moving every atom changed three defects' by at most 0.2%. A mode near a band's edge can count as local in one cell and not in another, and one can be missed if it's weakly localised, above all in a gap, or if it lies mostly on a displaced neighbour. Under 1,000 cm⁻¹ HSE06's values, which come from its forces, are now and then rough. ", "definitions": "A local mode here lies outside the perfect crystal's phonon bands (over 1% above their top, or in a gap and 2.5% clear of them), and has at least 30% of its kinetic energy on the light atoms and their neighbours. The defect's other atoms may have modes of their own, which are given apart, and only where they were calculated and lie over 2% above the bands. The point group is that of the atoms within about 3 Å of the defect, to 0.05 Å. Modes that it makes degenerate are given as one, at their mean, since the cell's shape and its k-points can split them, and can lower the point group too. Wavenumbers are harmonic unless they're called anharmonic, and are for each element's commonest isotope. Whether a mode shows in infrared absorption or Raman scattering isn't calculated. A light atom's force constants and own wavenumbers are with every other atom held, along its three principal axes, and aren't lines of a spectrum. Its quartiles are those of the wavenumbers among which its kinetic energy along that axis is shared once all atoms move. Inside the host's bands these are rough, since they rest mostly on the perfect crystal's force constants, and are no sharp lines. A small v is a vacancy.", "structure_in_r²SCAN": {"shape": "One S lies on a 4-fold site of N, with 4 B at 1.79 to 1.93 Å. One O lies 0.41 Å from a 4-fold site of N, with 3 B at 1.46 to 1.58 Å. Those two atoms are 2.64 Å apart. Of the host's other atoms, these have drawn together: B–B from 2.55 to 1.68 Å. Of the host's other atoms, these have drawn apart: N–B from 1.56 to 2.31 Å.", "point_group": "Cs", "atoms_Å": {"O#1": "0.000 0.000 0.000", "B#2": "-0.652 1.022 0.810", "B#3": "-0.651 -0.812 -1.024", "B#4": "1.500 -0.344 0.340", "S#5": "0.427 1.838 -1.842"}, "largest_force_left_eV/Å": 0.009}, "electrons_in_r²SCAN": {"net_spin_μB": 0, "least_gap_within_one_spin_at_the_k_point_eV": 3.93, "energies_of_other_net_spins_above_it_unrelaxed_eV": {"2 μB": 3.99}}, "top_of_the_host's_phonon_bands_in_r²SCAN": "1312 cm⁻¹, from the force constants of a perfect cell of 216 sites. Those lack the long-range field of the longest longitudinal optical waves, which may lie higher, or in a gap. Without that field a gap among the optical bands can also close, and a mode in it then isn't listed.", "local_modes": "In r²SCAN none was found about O#1, whose motion is shared among the host's own modes, or only weakly localised.", "light_atoms_in_r²SCAN": [{"atom": "O#1", "neighbours_Å": {"B#2": 1.458, "B#3": 1.46, "B#4": 1.576}, "principal_axes": [{"axis": "0.03 -0.71 -0.71", "force_constant_eV/Å²": 38.3, "own_wavenumber_cm⁻¹": 807, "quartiles_cm⁻¹": [540, 800, 1020]}, {"axis": "1.00 0.09 -0.05", "force_constant_eV/Å²": 33.2, "own_wavenumber_cm⁻¹": 751, "quartiles_cm⁻¹": [590, 680, 870]}, {"axis": "0.10 -0.70 0.71", "force_constant_eV/Å²": 14.7, "own_wavenumber_cm⁻¹": 500, "quartiles_cm⁻¹": [380, 420, 510]}]}], "own_wavenumber_of_O#1_along_its_stiffest_axis": {"by_method_cm⁻¹": {"r²SCAN": 807, "HSE06": 819, "PBEsol": 804, "RPBE": 805}, "methods'_range_as_%_of_their_mean": 1.8}, "bonds_by_method_Å": {"mean from O#1 to B#2 and B#3": {"r²SCAN": 1.459, "HSE06": 1.459, "PBEsol": 1.462, "RPBE": 1.464}}, "host_crystal": {"primitive_cell_Å": ["1.8049 -1.8049 0.0000", "-1.8049 0.0000 -1.8049", "1.8049 1.8049 0.0000"], "supercell_matrices": {"96 sites": [[2, -2, 0], [4, 3, 3], [-2, 1, 3]]}}, "run_times": ["r²SCAN relaxation, force constants and local modes, in VASP, in the small cell (96 atoms): 493 s on 16 vCPUs (AMD EPYC).", "HSE06 relaxation and displacements, in VASP, in the small cell (96 atoms): 1,082 s on 16 vCPUs (Intel Xeon).", "PBEsol relaxation and displacements, in VASP, in the small cell (96 atoms): 196 s on 16 vCPUs (AMD EPYC).", "RPBE relaxation and displacements, in VASP, in the small cell (96 atoms): 258 s on 16 vCPUs (AMD EPYC).", "r²SCAN single point at another spin, in VASP, in the small cell (96 atoms): 104 s on 16 vCPUs (AMD EPYC)."]}